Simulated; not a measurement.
{"material": "P4/nmm PrOCl(001) on F-43m InSb(100)", "family": "junctions of semiconductors and insulators", "design": {"substrate": "InSb", "film": "PrOCl", "fit": 1}, "method": "One abrupt interface between two stoichiometric slabs in vacuum, at 0 K, with the film strained to the substrate. Indices are on the axes of each space group's standard setting. Each crystal was relaxed beforehand in r²SCAN+rVV10 in VASP. The learned potential PET-MAD ranked its faces and endings, and with D3 chose the arrangement, and but for magnetic metals and some other magnets set the film's thinning and inner displacements and each slab's far face, which DFT holds as they are. r²SCAN+rVV10 in our DFT code (PAW, 480 eV, dipole correction) relaxed up to 6 Å on each side of the interface, and the same atoms of each slab alone, for up to three pairs of endings. The values are those of the pair with the highest work of separation less the cost of its two cuts, which is the potential's less what the bare slabs gain in DFT. Band edges are those of the unstrained bulk crystals in HSE06, plus any spin–orbit shift from r²SCAN in VASP, lined up by the atoms' potentials in each slab's middle, and followed to the interface along any field there.", "check_against_measurements": {"summary": "The valence offsets were compared with published measurements on 103 pairs, whatever face was measured, and the conduction offsets on 40, many of them derived from measured gaps. They were 0.91 and 0.93 eV off (root mean square). Half of the valence offsets were within 0.38 eV, but 19 missed by over 1 eV, and the worst by 3.9 eV. Sorted afterwards, those with a face that is said to be made neutral by a partly filled plane, or with a warning of a field, did no better than predicting no change, and those with a gap of over 6 eV were about 1.2 eV off. The work and the dipole are unchecked. About a fifth of the library was added after this comparison: most of its magnets, ordered alloys and semimetals, every crystal of over 24 atoms, and those with Pr, Nd or a noble gas.", "properties": {"valence offset": {"bar": "missed, with a mean error in a change of 0.92 eV, against a bar of 0.35 and 1.76 for predicting no change", "least_change_taken_as_resolved": "0.95 eV"}, "conduction offset": {"bar": "missed, with a mean error in a change of 0.70 eV, against a bar of 0.35 and 1.42 for predicting no change", "least_change_taken_as_resolved": "0.95 eV"}}}, "known_limit": "Our DFT code often warns that a k-mesh, which is shifted off Γ, lacks the crystal's symmetry. For 107 bulk crystals with that warning, the HSE06 gaps were within 0.1 eV of VASP's. Its effect on the slabs is untested.", "warnings": ["The 4f electrons of Pr are held in the core, as for a trivalent atom, by pslibrary's PAW files with an added f projector that was set by agreement with VASP.", "In real PrOCl, 4f levels can lie inside this gap, which may then be narrower by over 1 eV, with a higher valence edge, and neither code has them.", "Nothing tests how far the two crystals would react in time, or whether this interface could be grown. Other faces, endings or oxygen contents can give very different values."], "caution": "Some of these results are doubtful; see the notes after them.", "substrate": {"formula": "InSb", "space_group": "F-43m", "lattice_lengths_A": [6.528, 6.528, 6.528], "face": "(100)", "cells_in_the_ending": 2, "outer_planes_before_relaxing": "In, Sb₂ at 1.6 Å", "on_the_relaxed_bare_face": "each element's outermost atom lies at a depth of 0.0 Å for In and 0.1 Å for Sb", "hse06_gap_eV": 0.09, "r2scan_rvv10_gap_without_spin_orbit_coupling_eV": 0.09, "spin_orbit_coupling_included": true, "bare_ionisation_energy_eV": 4.43, "bare_electron_affinity_eV": 4.34}, "film": {"formula": "PrOCl", "space_group": "P4/nmm", "lattice_lengths_A": [4.068, 4.068, 6.804], "face": "(001)", "cells_in_the_ending": 1, "outer_planes_before_relaxing": "Cl, Pr at 1.3 Å, O₂ at 2.5 Å", "on_the_relaxed_bare_face": "each element's outermost atom lies at a depth of 0.0 Å for Cl, 1.4 Å for Pr and 2.6 Å for O", "note": "The lattice lengths are the unstrained crystal's, and the bare levels the strained film's.", "hse06_gap_eV": 5.89, "r2scan_rvv10_gap_without_spin_orbit_coupling_eV": 4.99, "spin_orbit_coupling_included": true, "bare_ionisation_energy_eV": 8.02, "bare_electron_affinity_eV": 2.13}, "fit": "5 cells of PrOCl(001) on 4 of InSb(100), with [2-10] along [01-1], in 85.2 Å² and 146 atoms; the film is strained by +1.5% and +1.5% in the plane and −1.5% along its normal", "values": {"valence_offset_eV": -3.96, "conduction_offset_eV": 1.84, "work_of_separation_J_per_m2": 0.21, "shortest_distance_across_A": 3.01, "interface_dipole_eV": -0.37, "alignment": "straddling (type I), with the lower conduction edge in InSb and the higher valence edge in InSb"}, "standard_errors": {}, "definitions": {"valence_offset_eV": "The film's valence edge less the substrate's.", "conduction_offset_eV": "The film's conduction edge less the substrate's.", "work_of_separation_J_per_m2": "The energy to part the interface into two relaxed slabs, with the film still strained.", "shortest_distance_across_A": "The shortest distance between an atom of the substrate and one of the film.", "interface_dipole_eV": "How far joining raises the film's levels against the substrate's, from where a common vacuum level puts them."}, "search": ["the learned potential PET-MAD, with D3's dispersion, relaxed 32 placings of 2 pairs of endings, and has a work of separation of 0.23 J/m² for this one", "InSb(100) is made neutral by a partly filled outer plane, and ends, before relaxing and in 2 cells of its face, in In, Sb₂ at 1.6 Å", "PrOCl ends, before relaxing and in one cell of its face, in Cl, Pr at 1.3 Å, O₂ at 2.5 Å", "the potential has no spin, and was given La in place of Pr"], "other_endings": ["in the same DFT with InSb ending in Sb, In₂ at 1.6 Å, which ranks 0.23 J/m² behind: valence offset −3.27 eV, conduction offset +2.54 eV, dipole +0.15 eV and work of separation 0.26 J/m², with a bare ionisation energy of 4.60 eV for InSb and Cl–In nearest across (its joined cell's furthest atom, of In, moved 2.82 Å; less sure, for a rearranged joined cell and a rearranged bare slab)"], "bonding": "shortest distance across 3.01 Å (Cl–In, the film's atom first); contacts within 1.17 times their covalent radii and 0.7 Å of both atoms' shortest: none", "structure": {"cell_A": [[0.0, 9.231, 0.0], [-9.231, 0.0, 0.0], [0.0, 0.0, 56.0]], "symbols": "In Sb Sb In In Sb Sb In In Sb Sb In In Sb Sb In In Sb Sb In In Sb Sb In In Sb Sb In In Sb Sb In In Sb Sb In In Sb Sb In In Sb Sb In In Sb Sb In In Sb Sb In In Sb Sb In Cl Pr O O Pr Cl Cl Pr O O Pr Cl Cl Pr O O Pr Cl Cl Pr O O Pr Cl Cl Pr O O Pr Cl Cl Pr O O Pr Cl Cl Pr O O Pr Cl Cl Pr O O Pr Cl Cl Pr O O Pr Cl Cl Pr O O Pr Cl Cl Pr O O Pr Cl Cl Pr O O Pr Cl Cl Pr O O Pr Cl Cl Pr O O Pr Cl Cl Pr O O Pr Cl", "substrate_atoms": 56, "positions_from_the_learned_potential_A": [[-2.29, 6.9, 7.26], [-0.36, 2.31, 7.24], [-8.83, 6.92, 7.24], [-9.23, 9.23, 8.93], [-9.23, 4.61, 8.93], [-6.92, 4.6, 10.59], [-2.3, 4.63, 10.59], [-2.31, 6.92, 12.2], [-2.31, 2.31, 12.2], [-9.23, 2.31, 13.84], [-9.23, 6.92, 13.84], [-0.0, 0.0, 15.47], [0.0, 4.62, 15.47], [-6.92, 4.62, 17.1], [-2.31, 4.62, 17.1], [-6.92, 2.31, 18.73], [-2.31, 2.31, 18.73], [-0.0, 2.31, 20.36], [0.0, 6.92, 20.36], [-0.0, 0.0, 22.0], [0.0, 4.62, 22.0], [-6.94, 4.56, 23.59], [-2.29, 4.6, 23.63], [-6.96, 2.29, 25.32], [-6.9, 6.91, 25.14], [-0.02, 1.84, 27.03], [-9.14, 7.26, 26.86], [-9.08, 4.55, 27.25], [-6.9, 2.29, 7.26], [-4.98, 6.92, 7.24], [-4.21, 2.31, 7.24], [-4.61, 4.61, 8.93], [-4.61, 9.23, 8.93], [-2.3, 9.22, 10.59], [-6.92, 0.01, 10.59], [-6.92, 2.31, 12.2], [-6.92, 6.92, 12.2], [-4.62, 6.92, 13.84], [-4.62, 2.31, 13.84], [-4.62, 4.62, 15.47], [-4.62, 0.0, 15.47], [-2.31, 0.0, 17.1], [-6.92, 0.0, 17.1], [-2.31, 6.92, 18.73], [-6.92, 6.92, 18.73], [-4.62, 6.92, 20.36], [-4.62, 2.31, 20.36], [-4.62, 4.62, 22.0], [-4.62, 0.0, 22.0], [-2.32, 0.05, 23.62], [-6.91, 0.03, 23.59], [-2.26, 6.95, 25.22], [-2.34, 2.32, 25.36], [-4.6, 6.57, 26.81], [-4.68, 2.75, 27.03], [-4.8, 0.03, 27.27], [-1.63, 5.03, 48.76], [-0.7, 7.8, 47.36], [-2.55, 6.87, 46.16], [-9.01, 5.95, 46.16], [-1.63, 5.03, 44.96], [-0.7, 7.8, 43.6], [-1.63, 5.03, 41.87], [-0.7, 7.8, 40.55], [-2.55, 6.87, 39.39], [-9.01, 5.95, 39.38], [-1.63, 5.03, 38.22], [-0.7, 7.8, 36.9], [-1.63, 5.03, 35.17], [-0.69, 7.81, 33.84], [-2.55, 6.87, 32.7], [-9.0, 5.95, 32.64], [-1.64, 5.05, 31.48], [-0.82, 7.82, 30.15], [-7.17, 6.87, 48.76], [-6.24, 0.41, 47.36], [-8.09, 8.72, 46.16], [-5.32, 7.8, 46.16], [-7.17, 6.88, 44.96], [-6.24, 0.41, 43.6], [-7.17, 6.87, 41.87], [-6.24, 0.41, 40.55], [-8.09, 8.72, 39.39], [-5.32, 7.8, 39.38], [-7.17, 6.87, 38.22], [-6.24, 0.41, 36.9], [-7.17, 6.87, 35.17], [-6.26, 0.43, 33.81], [-8.09, 8.74, 32.59], [-5.33, 7.8, 32.64], [-7.16, 6.88, 31.44], [-6.18, 0.24, 29.91], [-9.01, 1.33, 48.76], [-8.09, 4.1, 47.36], [-0.7, 3.18, 46.16], [-7.16, 2.26, 46.16], [-9.01, 1.34, 44.96], [-8.09, 4.1, 43.6], [-9.01, 1.33, 41.87], [-8.09, 4.11, 40.55], [-0.7, 3.18, 39.39], [-7.17, 2.26, 39.38], [-9.01, 1.34, 38.22], [-8.09, 4.1, 36.9], [-9.01, 1.33, 35.17], [-8.07, 4.09, 33.81], [-0.69, 3.18, 32.61], [-7.16, 2.26, 32.52], [-9.05, 1.33, 31.38], [-8.06, 4.27, 29.95], [-5.32, 3.18, 48.76], [-4.4, 5.95, 47.36], [-6.24, 5.03, 46.16], [-3.47, 4.1, 46.16], [-5.32, 3.18, 44.96], [-4.4, 5.95, 43.6], [-5.32, 3.18, 41.87], [-4.4, 5.95, 40.55], [-6.24, 5.03, 39.39], [-3.47, 4.1, 39.38], [-5.32, 3.18, 38.22], [-4.4, 5.95, 36.9], [-5.32, 3.18, 35.17], [-4.41, 5.94, 33.84], [-6.24, 5.01, 32.61], [-3.47, 4.09, 32.65], [-5.28, 3.19, 31.39], [-4.34, 5.92, 30.17], [-3.47, 8.72, 48.76], [-2.55, 2.26, 47.36], [-4.39, 1.33, 46.16], [-1.62, 0.41, 46.16], [-3.47, 8.72, 44.96], [-2.55, 2.26, 43.6], [-3.47, 8.72, 41.87], [-2.55, 2.26, 40.55], [-4.4, 1.33, 39.39], [-1.63, 0.41, 39.38], [-3.47, 8.72, 38.22], [-2.55, 2.26, 36.9], [-3.47, 8.72, 35.17], [-2.55, 2.26, 33.83], [-4.41, 1.34, 32.61], [-1.62, 0.42, 32.65], [-3.46, 8.7, 31.47], [-2.52, 2.25, 30.08]], "relaxed_positions_A": [[-2.29, 6.9, 7.26], [-0.36, 2.31, 7.24], [-8.83, 6.92, 7.24], [-9.23, 9.23, 8.93], [-9.23, 4.61, 8.93], [-6.92, 4.6, 10.59], [-2.3, 4.63, 10.59], [-2.31, 6.92, 12.2], [-2.31, 2.31, 12.2], [-9.23, 2.31, 13.84], [-9.23, 6.92, 13.84], [0.0, 0.0, 15.47], [0.0, 4.62, 15.47], [-6.92, 4.62, 17.1], [-2.31, 4.62, 17.1], [-6.92, 2.31, 18.73], [-2.31, 2.31, 18.73], [0.0, 2.31, 20.36], [0.0, 6.92, 20.36], [0.0, 0.0, 22.0], [0.0, 4.62, 22.0], [-6.94, 4.56, 23.6], [-2.29, 4.6, 23.64], [-6.96, 2.29, 25.32], [-6.91, 6.91, 25.16], [-0.01, 1.84, 27.07], [-9.15, 7.3, 26.9], [-9.1, 4.58, 27.23], [-6.9, 2.29, 7.26], [-4.98, 6.92, 7.24], [-4.21, 2.31, 7.24], [-4.61, 4.61, 8.93], [-4.61, 9.23, 8.93], [-2.3, 9.22, 10.59], [-6.92, 0.01, 10.59], [-6.92, 2.31, 12.2], [-6.92, 6.92, 12.2], [-4.62, 6.92, 13.84], [-4.62, 2.31, 13.84], [-4.62, 4.62, 15.47], [-4.62, 0.0, 15.47], [-2.31, 0.0, 17.1], [-6.92, 0.0, 17.1], [-2.31, 6.92, 18.73], [-6.92, 6.92, 18.73], [-4.62, 6.92, 20.36], [-4.62, 2.31, 20.36], [-4.62, 4.62, 22.0], [-4.62, 0.0, 22.0], [-2.32, 0.05, 23.63], [-6.91, 0.03, 23.6], [-2.27, 6.95, 25.23], [-2.33, 2.32, 25.36], [-4.62, 6.55, 26.87], [-4.68, 2.76, 27.06], [-4.77, 0.03, 27.22], [-1.63, 5.03, 48.75], [-0.7, 7.8, 47.34], [-2.55, 6.87, 46.15], [-9.01, 5.95, 46.14], [-1.63, 5.03, 44.95], [-0.7, 7.8, 43.59], [-1.63, 5.03, 41.86], [-0.7, 7.8, 40.54], [-2.55, 6.87, 39.37], [-9.01, 5.95, 39.37], [-1.63, 5.03, 38.2], [-0.7, 7.8, 36.89], [-1.63, 5.03, 35.16], [-0.69, 7.8, 33.86], [-2.55, 6.87, 32.74], [-9.0, 5.95, 32.68], [-1.64, 5.05, 31.54], [-0.85, 7.82, 30.23], [-7.17, 6.87, 48.75], [-6.24, 0.41, 47.34], [-8.08, 8.72, 46.15], [-5.32, 7.8, 46.14], [-7.17, 6.88, 44.95], [-6.24, 0.41, 43.59], [-7.16, 6.87, 41.86], [-6.24, 0.41, 40.54], [-8.09, 8.72, 39.37], [-5.32, 7.8, 39.37], [-7.16, 6.87, 38.2], [-6.24, 0.41, 36.89], [-7.16, 6.87, 35.16], [-6.25, 0.43, 33.82], [-8.09, 8.73, 32.64], [-5.33, 7.8, 32.69], [-7.16, 6.87, 31.51], [-6.19, 0.24, 30.01], [-9.01, 1.33, 48.75], [-8.09, 4.1, 47.34], [-0.7, 3.18, 46.15], [-7.16, 2.26, 46.14], [-9.01, 1.34, 44.95], [-8.09, 4.1, 43.59], [-9.01, 1.33, 41.86], [-8.09, 4.11, 40.54], [-0.7, 3.18, 39.37], [-7.16, 2.26, 39.37], [-9.01, 1.34, 38.2], [-8.09, 4.1, 36.89], [-9.01, 1.33, 35.16], [-8.08, 4.09, 33.83], [-0.69, 3.18, 32.65], [-7.16, 2.26, 32.58], [-9.05, 1.32, 31.46], [-8.06, 4.29, 30.04], [-5.32, 3.18, 48.75], [-4.39, 5.95, 47.34], [-6.24, 5.03, 46.15], [-3.47, 4.1, 46.14], [-5.32, 3.18, 44.95], [-4.39, 5.95, 43.59], [-5.32, 3.18, 41.86], [-4.39, 5.95, 40.54], [-6.24, 5.03, 39.37], [-3.47, 4.1, 39.37], [-5.32, 3.18, 38.2], [-4.39, 5.95, 36.89], [-5.32, 3.18, 35.16], [-4.41, 5.94, 33.86], [-6.24, 5.01, 32.66], [-3.47, 4.09, 32.7], [-5.28, 3.19, 31.47], [-4.32, 5.9, 30.27], [-3.47, 8.72, 48.75], [-2.55, 2.26, 47.34], [-4.39, 1.33, 46.15], [-1.62, 0.41, 46.14], [-3.47, 8.72, 44.95], [-2.55, 2.26, 43.59], [-3.47, 8.72, 41.86], [-2.55, 2.26, 40.54], [-4.4, 1.33, 39.37], [-1.63, 0.41, 39.37], [-3.47, 8.72, 38.2], [-2.55, 2.26, 36.89], [-3.47, 8.72, 35.16], [-2.55, 2.25, 33.85], [-4.4, 1.34, 32.66], [-1.62, 0.42, 32.7], [-3.46, 8.7, 31.54], [-2.51, 2.26, 30.15]], "largest_force_eV_per_A": 0.075}, "notes_on_the_results": {"warnings": ["InSb's bare levels, and so the dipole, are those of its partly filled plane, and may be far from a real surface's. So may the line-up, where the crystals hardly bond.", "r²SCAN inverts InSb's bands, at least with spin–orbit coupling, so its shifts are those of its p and s levels at Γ, which were told apart once beforehand. Its edges are less sure for that.", "The joined cell has rearranged, moving an atom of In in InSb by 1.3 Å, and another search could end elsewhere.", "Alone, the slab of InSb has rearranged, moving an atom of In by 1.4 Å, much as in the joined cell. Its bare levels are that slab's, and the work is measured against it."]}, "run_times": ["structure search with the learned potential PET-MAD and D3 (146 atoms): 287 s on 16 vCPUs (AMD EPYC).", "r²SCAN+rVV10 potentials and edges of a bulk crystal in our DFT code, 2 runs (2 to 6 atoms): 5 to 6 s each on 16 vCPUs (AMD EPYC).", "HSE06 band edges of a bulk crystal in our DFT code (2 atoms): 6 s on 16 vCPUs (AMD EPYC).", "HSE06 band edges of a bulk crystal in our DFT code (6 atoms): 62 s on 16 vCPUs (AMD EPYC).", "r²SCAN+rVV10 relaxation of a slab in our DFT code, 5 runs (56 to 146 atoms): 72 to 550 s each on 16 vCPUs (AMD EPYC).", "r²SCAN+rVV10 single point of a slab in our DFT code, 5 runs (56 to 146 atoms): 24 to 183 s each on 16 vCPUs (AMD EPYC, Intel Xeon)."]}